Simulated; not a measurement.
{"property": "local vibrational modes of a defect", "host": "bixbyite In₂O₃", "formula": "In2O3", "defect": "an interstitial N", "symbol": "N_i", "charge": "+2", "space_group_of_the_host": "Ia-3", "series": ["Local modes of an interstitial atom in bixbyite In₂O₃", "Local modes of N_i in bixbyite In₂O₃, by charge", "Local modes of N_i(+2) across hosts"], "method": "Every value is calculated by DFT, and not measured, in the plane-wave PAW program VASP 6.6.1, and is in the meta-GGA r²SCAN unless it's under another method's name. The cell has 80 sites, on the lattice of r²SCAN in our DFT code, with one mean-value k-point, a cutoff of 500 eV and the PAW files In_d, N_GW_new and O_GW_new. Its charge has a uniform background, and its forces no correction for that. Each run began with a rough one in PBEsol, from neutral atoms, whose mismatch in charge can set off a BRMIX warning there. The form and spin that it starts from were the lowest at this charge in HSE06, in a search of many sites, shapes and spins in our DFT code, in which this charge is stable for some Fermi levels. That leaves out states whose carrier spreads into the host's bands. Such a search misses a lower form in about 4% of cases. r²SCAN relaxed that start, and moved the light atom (N#1) by ±0.02 Å along three axes. The other force constants began as the perfect supercell's in r²SCAN, with guessed springs for new bonds. Those that a local mode needs were then calculated, by further moves along it, until at least 95% of it lay along calculated moves. That analysis is by our own code. To compare methods, the screened hybrid HSE06 and the GGAs PBEsol and RPBE were each set to relax the defect in that cell, and to move it there along the highest of those modes, up to three (only the highest of a degenerate set), allowing for a small change in their shape. All keep that one lattice. Each method's own would change its values. There is no dispersion term, spin–orbit coupling, temperature or zero-point expansion of the lattice.", "lab_check": "For modes of heavier atoms, r²SCAN passed a check against 45 measured lines in semiconductors, with none in an oxide. It found no mode for one. Its harmonic values of the rest were 2.0% off on average and 9% at worst, and its changes between defects in one host were 8% off, with the right sign in 269 of the 270 that were over 3%. HSE06 was about 2% off, and PBEsol and RPBE 3 to 4% too low. Over both H and heavier atoms, 45 isotope shifts were 4.6% off. Most of the measured lines were read in abstracts, reviews and tables, and no mode in a gap of the host's bands was among them.", "known_error": "In 95 defects in oxides, nitrides and other crystals with wide gaps, a cell of about twice this size changed local modes by 0.5% on average and 2.6% at most, but for one that relaxed otherwise. A 2×2×2 k-mesh changed those of about 120 defects by 0.2% on average and 3% at most. Harder PAW files at 950 eV changed 115 defects' modes by 0.5% on average and 7% at most. Moving every atom changed three defects' by at most 0.2%. A mode near a band's edge can count as local in one cell and not in another, and one can be missed if it's weakly localised, above all in a gap, or if it lies mostly on a displaced neighbour. Under 1,000 cm⁻¹ HSE06's values, which come from its forces, are now and then rough. ", "definitions": "A local mode here lies outside the perfect crystal's phonon bands (over 1% above their top, or in a gap and 2.5% clear of them), and has at least 30% of its kinetic energy on the light atoms and their neighbours. The defect's other atoms may have modes of their own, which are given apart, and only where they were calculated and lie over 2% above the bands. The point group is that of the atoms within about 3 Å of the defect, to 0.05 Å. Modes that it makes degenerate are given as one, at their mean, since the cell's shape and its k-points can split them, and can lower the point group too. Wavenumbers are harmonic unless they're called anharmonic, and are for each element's commonest isotope. Whether a mode shows in infrared absorption or Raman scattering isn't calculated. A light atom's force constants and own wavenumbers are with every other atom held, along its three principal axes, and aren't lines of a spectrum. Its quartiles are those of the wavenumbers among which its kinetic energy along that axis is shared once all atoms move. Inside the host's bands these are rough, since they rest mostly on the perfect crystal's force constants, and are no sharp lines. A small v is a vacancy.", "notes": ["The perfect host's force constants were calculated with the PAW file In_d_GW in place of In_d."], "structure_in_r²SCAN": {"shape": "One N lies between the sites, with 2 O at 1.34 to 1.36 Å and 1 In at 2.31 Å. Of the host's other atoms, these have drawn apart: In–O from 2.18 to 2.95 Å and In–O from 2.23 to 2.97 Å.", "point_group": "C1", "atoms_Å": {"N#1": "0.000 0.000 0.000", "O#2": "1.143 -0.008 -0.708", "O#3": "-0.793 -1.011 -0.432", "In#4": "-0.096 2.105 0.943"}, "largest_force_left_eV/Å": 0.007}, "electrons_in_r²SCAN": {"net_spin_μB": 1, "moments_in_the_atoms'_spheres_μB": {"N#1": 0.52, "O#2": 0.12, "O#3": 0.12}, "least_gap_within_one_spin_at_the_k_point_eV": 1.89, "energies_of_other_net_spins_above_it_unrelaxed_eV": {"3 μB": 2.55}}, "top_of_the_host's_phonon_bands_in_r²SCAN": "628 cm⁻¹, from the force constants of a perfect cell of 160 sites. Those lack the long-range field of the longest longitudinal optical waves, which may lie higher, or in a gap. Without that field a gap among the optical bands can also close, and a mode in it then isn't listed.", "local_modes": [{"r²SCAN_wavenumber_cm⁻¹": 1141, "degeneracy": 1, "lies": "82% above the host's phonon bands", "shares_of_its_kinetic_energy": {"N#1": 0.63, "O#2": 0.24, "O#3": 0.13}, "moves_for_a_longest_of_1": {"N#1": "-0.35 0.59 0.73", "O#2": "0.44 -0.11 -0.36", "O#3": "-0.14 -0.33 -0.21"}, "changes_of_bonds_with_those_moves": {"N#1–O#2": 1.25, "N#1–O#3": 0.87, "N#1–In#4": -0.86}, "direction_of_N#1's_move": "16° from a ⟨111⟩ direction", "isotopes_in_r²SCAN": [{"change": "¹⁵N in place of ¹⁴N at N#1", "wavenumber_cm⁻¹": 1117, "shift_cm⁻¹": -24.0}], "by_method_cm⁻¹": {"r²SCAN": 1141, "HSE06": 1218, "PBEsol": 1120, "RPBE": 1104}, "methods'_range_as_%_of_their_mean": 10.0}, {"r²SCAN_wavenumber_cm⁻¹": 977, "degeneracy": 1, "lies": "56% above the host's phonon bands", "motion": "N#1 moves to and fro between O#2 and O#3, lengthening one distance as it shortens the other: an asymmetric stretch.", "shares_of_its_kinetic_energy": {"N#1": 0.61, "O#3": 0.22, "O#2": 0.15}, "moves_for_a_longest_of_1": {"N#1": "0.83 0.55 0.01", "O#2": "-0.43 -0.02 0.20", "O#3": "-0.33 -0.42 -0.17"}, "changes_of_bonds_with_those_moves": {"N#1–O#2": -1.17, "N#1–O#3": 1.46, "N#1–In#4": -0.48}, "direction_of_N#1's_move": "12° from a ⟨110⟩ direction", "isotopes_in_r²SCAN": [{"change": "¹⁵N in place of ¹⁴N at N#1", "wavenumber_cm⁻¹": 957, "shift_cm⁻¹": -20.0}], "by_method_cm⁻¹": {"r²SCAN": 977, "HSE06": 1092, "PBEsol": 1007, "RPBE": 954}, "methods'_range_as_%_of_their_mean": 13.7}, {"r²SCAN_wavenumber_cm⁻¹": 741, "degeneracy": 1, "lies": "18% above the host's phonon bands", "motion": "It's mostly a motion of other atoms, with under a tenth of its kinetic energy on N#1.", "shares_of_its_kinetic_energy": {"O#3": 0.47, "O#2": 0.43, "N#1": 0.09}, "moves_for_a_longest_of_1": {"N#1": "0.17 -0.30 -0.29", "O#2": "0.79 0.52 0.13", "O#3": "-0.89 -0.27 0.35"}, "changes_of_bonds_with_those_moves": {"N#1–O#2": 0.3, "N#1–O#3": 0.4, "N#1–In#4": 0.41}, "isotopes_in_r²SCAN": [{"change": "¹⁵N in place of ¹⁴N at N#1", "wavenumber_cm⁻¹": 739, "shift_cm⁻¹": -2.2}], "by_method_cm⁻¹": {"r²SCAN": 741, "HSE06": 775, "PBEsol": 740, "RPBE": 722}, "methods'_range_as_%_of_their_mean": 7.1}], "light_atoms_in_r²SCAN": [{"atom": "N#1", "neighbours_Å": {"O#2": 1.344, "O#3": 1.356, "In#4": 2.309}, "principal_axes": [{"axis": "-0.28 0.63 0.73", "force_constant_eV/Å²": 46.2, "own_wavenumber_cm⁻¹": 947, "quartiles_cm⁻¹": [470, 1140, 1140]}, {"axis": "0.88 0.47 -0.07", "force_constant_eV/Å²": 31.1, "own_wavenumber_cm⁻¹": 777, "quartiles_cm⁻¹": [230, 980, 980]}, {"axis": "-0.39 0.62 -0.68", "force_constant_eV/Å²": 2.74, "own_wavenumber_cm⁻¹": 231, "quartiles_cm⁻¹": [170, 240, 250]}]}], "bonds_by_method_Å": {"mean from N#1 to O#2 and O#3": {"r²SCAN": 1.35, "HSE06": 1.331, "PBEsol": 1.344, "RPBE": 1.359}}, "host_crystal": {"primitive_cell_Å": ["5.0785 5.0785 5.0785", "5.0785 -5.0785 -5.0785", "-5.0785 5.0785 -5.0785"], "supercell_matrices": {"80 sites": [[1, 0, 1], [0, 1, 1], [-1, -1, 0]]}}, "run_times": ["r²SCAN relaxation, force constants and local modes, in VASP, in the small cell (81 atoms): 6,818 s on 16 vCPUs (Intel Xeon).", "HSE06 relaxation and displacements, in VASP, in the small cell (81 atoms): 11,167 s on 32 vCPUs (AMD EPYC).", "PBEsol relaxation and displacements, in VASP, in the small cell (81 atoms): 874 s on 16 vCPUs (Intel Xeon).", "RPBE relaxation and displacements, in VASP, in the small cell (81 atoms): 922 s on 16 vCPUs (AMD EPYC).", "r²SCAN single point at another spin, in VASP, in the small cell (81 atoms): 414 s on 16 vCPUs (AMD EPYC)."]}